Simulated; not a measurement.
{"material": "Cmcm BaZnOS(010) on Fd-3m Ge(100)", "family": "junctions of semiconductors and insulators", "design": {"substrate": "Ge", "film": "BaZnOS", "fit": 1}, "method": "One abrupt interface between two stoichiometric slabs in vacuum, at 0 K, with the film strained to the substrate. Indices are on the axes of each space group's standard setting. Each crystal was relaxed beforehand in r²SCAN+rVV10 in VASP. The learned potential PET-MAD ranked its faces and endings, and with D3 chose the arrangement, and but for magnetic metals and some other magnets set the film's thinning and inner displacements and each slab's far face, which DFT holds as they are. r²SCAN+rVV10 in our DFT code (PAW, 480 eV, dipole correction) relaxed up to 6 Å on each side of the interface, and the same atoms of each slab alone, for up to three pairs of endings. The values are those of the pair with the highest work of separation less the cost of its two cuts, which is the potential's less what the bare slabs gain in DFT. A further search with PET-MAD and D3 then tried the film's other turns and mirror images, with the endings that had ranked first. The best placing of each was relaxed in the same way. They're ranked against single points of the first search's leading pair on that build. Another orientation is ranked by its joined cell's energy, as far as that holds with and without the change in the bare film's. A lead of under 0.05 J/m² counts as a tie, or under 0.2 where a cell has rearranged. Band edges are those of the unstrained bulk crystals in HSE06, plus any spin–orbit shift, lined up by the atoms' potentials in each slab's middle, and followed to the interface along any field there. The spin–orbit shifts of Ge and BaZnOS are from r²SCAN in VASP.", "check_against_measurements": {"summary": "The valence offsets were compared with published measurements on 103 pairs, whatever face was measured, and the conduction offsets on 40, many of them derived from measured gaps. They were 0.91 and 0.93 eV off (root mean square). Half of the valence offsets were within 0.38 eV, but 19 missed by over 1 eV, and the worst by 3.9 eV. Sorted afterwards, those with a face that is said to be made neutral by a partly filled plane, or with a warning of a field, did no better than predicting no change, and those with a gap of over 6 eV were about 1.2 eV off. The work and the dipole are unchecked. About a fifth of the library was added after this comparison: most of its magnets, ordered alloys and semimetals, every crystal of over 24 atoms, and those with Pr, Nd or a noble gas.", "properties": {"valence offset": {"bar": "missed, with a mean error in a change of 0.92 eV, against a bar of 0.35 and 1.76 for predicting no change", "least_change_taken_as_resolved": "0.95 eV"}, "conduction offset": {"bar": "missed, with a mean error in a change of 0.70 eV, against a bar of 0.35 and 1.42 for predicting no change", "least_change_taken_as_resolved": "0.95 eV"}}}, "known_limit": "Our DFT code often warns that a k-mesh, which is shifted off Γ, lacks the crystal's symmetry. For 107 bulk crystals with that warning, the HSE06 gaps were within 0.1 eV of VASP's. Its effect on the slabs is untested.", "warnings": ["Nothing tests how far the two crystals would react in time, or whether this interface could be grown. Other faces, endings or oxygen contents can give very different values."], "caution": "Some of these results are doubtful; see the notes after them.", "substrate": {"formula": "Ge", "space_group": "Fd-3m", "lattice_lengths_A": [5.658, 5.658, 5.658], "face": "(100)", "cells_in_the_ending": 1, "outer_planes_before_relaxing": "Ge, Ge at 1.4 Å, Ge at 2.8 Å", "hse06_gap_eV": 0.67, "r2scan_rvv10_gap_without_spin_orbit_coupling_eV": 0.44, "spin_orbit_coupling_included": true, "bare_ionisation_energy_eV": null, "bare_electron_affinity_eV": null}, "film": {"formula": "BaZnOS", "space_group": "Cmcm", "lattice_lengths_A": [3.932, 12.838, 6.094], "face": "(010)", "cells_in_the_ending": 1, "outer_planes_before_relaxing": "S, BaZn at 1.2 Å, O₂ at 2.5 Å", "on_the_relaxed_bare_face": "each element's outermost atom lies at a depth of 0.0 Å for S, 1.1 Å for Zn, 1.2 Å for Ba and 2.4 Å for O", "note": "The lattice lengths are the unstrained crystal's, and the bare levels the strained film's.", "hse06_gap_eV": 3.38, "r2scan_rvv10_gap_without_spin_orbit_coupling_eV": 2.63, "spin_orbit_coupling_included": true, "bare_ionisation_energy_eV": 6.26, "bare_electron_affinity_eV": 2.88}, "fit": "2 cells of BaZnOS(010) on 3 of Ge(100), with [100] along [01-1], in 48.0 Å² and 102 atoms; the film is strained by +1.8% and −1.5% in the plane and −0.3% along its normal", "values": {"valence_offset_eV": -3.16, "conduction_offset_eV": -0.45, "work_of_separation_J_per_m2": null, "shortest_distance_across_A": 2.45, "interface_dipole_eV": null, "alignment": "staggered (type II), with the lower conduction edge in BaZnOS and the higher valence edge in Ge"}, "standard_errors": {"valence_offset_eV": 0.2, "conduction_offset_eV": 0.2, "interface_dipole_eV": null}, "definitions": {"valence_offset_eV": "The film's valence edge less the substrate's.", "conduction_offset_eV": "The film's conduction edge less the substrate's.", "work_of_separation_J_per_m2": "The energy to part the interface into two relaxed slabs, with the film still strained.", "shortest_distance_across_A": "The shortest distance between an atom of the substrate and one of the film.", "interface_dipole_eV": "How far joining raises the film's levels against the substrate's, from where a common vacuum level puts them.", "standard_errors": "Rough allowances for tied endings, a field in a slab, charge in r²SCAN's bands or a semimetal's gap on the k-mesh. They aren't statistical, and leave out the method's own error."}, "search": ["Ge ends, before relaxing and in one cell of its face, in Ge, Ge at 1.4 Å, Ge at 2.8 Å", "BaZnOS ends, before relaxing and in one cell of its face, in S, BaZn at 1.2 Å, O₂ at 2.5 Å", "the far face of Ge, away from the interface, is capped with hydrogen, which the count of atoms includes"], "other_endings": null, "bonding": "shortest distance across 2.45 Å (S–Ge, the film's atom first); contacts within 1.17 times their covalent radii and 0.7 Å of both atoms' shortest: S–Ge 4.2 per nm² at 2.45–2.60 Å, Ba–Ge 4.2 per nm² at 3.21–3.29 Å", "structure": {"cell_A": [[0.0, 4.001, 0.0], [-12.002, 0.0, 0.0], [0.0, 0.0, 56.0]], "symbols": "Ge Ge Ge Ge Ge Ge Ge Ge Ge Ge Ge Ge Ge Ge Ge Ge H H Ge Ge Ge Ge Ge Ge Ge Ge Ge Ge Ge Ge Ge Ge Ge Ge H H Ge Ge Ge Ge Ge Ge Ge Ge Ge Ge Ge Ge Ge Ge Ge Ge H H S Ba Zn O O Zn Ba S S Ba Zn O O Zn Ba S S Ba Zn O O Zn Ba S S Ba Zn O O Zn Ba S S Ba Zn O O Zn Ba S S Ba Zn O O Zn Ba S", "substrate_atoms": 54, "positions_from_the_learned_potential_A": [[-8.0, 2.01, 8.04], [-8.0, 0.01, 9.41], [-6.0, 0.0, 10.82], [-6.0, 2.0, 12.24], [-8.0, 2.0, 13.66], [-8.0, 4.0, 15.08], [-6.0, 4.0, 16.49], [-6.0, 2.0, 17.9], [-8.0, 2.0, 19.32], [-8.0, 0.0, 20.73], [-6.0, 0.0, 22.15], [-6.0, 2.0, 23.56], [-7.99, 2.0, 24.9], [-7.98, 4.0, 26.26], [-6.1, 4.0, 27.83], [-7.07, 2.0, 28.93], [-6.81, 2.02, 7.09], [-9.19, 2.01, 7.1], [-4.0, 2.01, 8.04], [-4.0, 0.01, 9.41], [-2.0, 0.0, 10.82], [-2.0, 2.0, 12.24], [-4.0, 2.0, 13.66], [-4.0, 4.0, 15.08], [-2.0, 4.0, 16.49], [-2.0, 2.0, 17.9], [-4.0, 2.0, 19.32], [-4.0, 0.0, 20.73], [-2.0, 0.0, 22.15], [-2.0, 2.0, 23.56], [-4.01, 2.0, 25.04], [-3.96, 4.0, 26.53], [-1.93, 3.99, 27.98], [-2.49, 1.99, 29.35], [-2.81, 2.02, 7.09], [-5.19, 2.01, 7.1], [-12.0, 2.01, 8.04], [-12.0, 0.01, 9.41], [-10.0, 0.0, 10.82], [-10.0, 2.0, 12.24], [-0.0, 2.0, 13.66], [-12.0, 4.0, 15.08], [-10.0, 4.0, 16.49], [-10.0, 2.0, 17.9], [-12.0, 2.0, 19.32], [0.0, 0.0, 20.73], [-10.0, 0.0, 22.15], [-10.0, 2.0, 23.56], [-0.01, 2.0, 25.01], [-11.99, 4.0, 26.45], [-9.91, 4.0, 27.74], [-9.57, 1.99, 29.15], [-10.81, 2.02, 7.09], [-1.19, 2.01, 7.1], [-3.62, 2.0, 48.91], [-6.62, 1.99, 47.74], [-3.62, 4.0, 47.76], [-5.15, 4.0, 46.47], [-2.1, 3.99, 46.46], [-6.62, 4.0, 45.16], [-3.62, 2.0, 45.13], [-6.62, 2.0, 43.99], [-3.62, 4.0, 42.54], [-6.62, 4.0, 41.42], [-3.62, 2.0, 41.34], [-5.12, 2.0, 40.07], [-2.12, 2.0, 40.07], [-6.62, 2.0, 38.79], [-3.62, 4.0, 38.71], [-6.62, 4.0, 37.59], [-3.61, 2.0, 36.15], [-6.62, 2.0, 35.09], [-3.61, 4.0, 34.99], [-5.12, 3.99, 33.71], [-2.12, 4.0, 33.68], [-6.6, 4.0, 32.42], [-3.58, 2.0, 32.46], [-6.45, 2.0, 31.25], [-9.62, 2.0, 48.91], [-0.62, 1.99, 47.74], [-9.62, 4.0, 47.76], [-11.15, 4.0, 46.47], [-8.1, 3.99, 46.46], [-0.62, 4.0, 45.16], [-9.62, 2.0, 45.13], [-0.62, 2.0, 43.99], [-9.62, 4.0, 42.54], [-0.62, 4.0, 41.42], [-9.62, 2.0, 41.34], [-11.12, 2.0, 40.07], [-8.12, 2.0, 40.07], [-0.62, 2.0, 38.79], [-9.62, 4.0, 38.71], [-0.62, 4.0, 37.59], [-9.63, 2.0, 36.11], [-0.62, 2.0, 35.05], [-9.64, 4.0, 34.92], [-11.12, 4.0, 33.6], [-8.14, 4.0, 33.62], [-0.64, 4.0, 32.34], [-9.62, 2.0, 32.36], [-0.66, 2.0, 31.13]], "relaxed_positions_A": [[-8.0, 2.01, 8.04], [-8.0, 0.01, 9.41], [-6.0, 0.0, 10.82], [-6.0, 2.0, 12.24], [-8.0, 2.0, 13.66], [-8.0, 4.0, 15.08], [-6.0, 4.0, 16.49], [-6.0, 2.0, 17.9], [-8.0, 2.0, 19.32], [-8.0, 0.0, 20.73], [-6.0, 0.0, 22.15], [-6.0, 2.0, 23.56], [-7.99, 2.0, 24.91], [-8.01, 4.0, 26.27], [-6.09, 4.0, 27.84], [-7.07, 2.0, 28.89], [-6.81, 2.02, 7.09], [-9.19, 2.01, 7.1], [-4.0, 2.01, 8.04], [-4.0, 0.01, 9.41], [-2.0, 0.0, 10.82], [-2.0, 2.0, 12.24], [-4.0, 2.0, 13.66], [-4.0, 4.0, 15.08], [-2.0, 4.0, 16.49], [-2.0, 2.0, 17.9], [-4.0, 2.0, 19.32], [-4.0, 0.0, 20.73], [-2.0, 0.0, 22.15], [-2.0, 2.0, 23.56], [-4.01, 2.0, 25.04], [-3.97, 4.0, 26.51], [-1.93, 4.0, 27.97], [-2.5, 2.0, 29.34], [-2.81, 2.02, 7.09], [-5.19, 2.01, 7.1], [-12.0, 2.01, 8.04], [-12.0, 0.01, 9.41], [-10.0, 0.0, 10.82], [-10.0, 2.0, 12.24], [0.0, 2.0, 13.66], [-12.0, 4.0, 15.08], [-10.0, 4.0, 16.49], [-10.0, 2.0, 17.9], [-12.0, 2.0, 19.32], [0.0, 0.0, 20.73], [-10.0, 0.0, 22.15], [-10.0, 2.0, 23.56], [-0.01, 2.0, 25.01], [-12.0, 4.0, 26.44], [-9.94, 4.0, 27.76], [-9.56, 2.0, 29.17], [-10.81, 2.02, 7.09], [-1.19, 2.01, 7.1], [-3.63, 2.0, 48.92], [-6.63, 1.99, 47.75], [-3.63, 4.0, 47.77], [-5.16, 4.0, 46.48], [-2.11, 3.99, 46.47], [-6.63, 4.0, 45.17], [-3.63, 2.0, 45.14], [-6.63, 2.0, 44.0], [-3.63, 4.0, 42.55], [-6.63, 4.0, 41.43], [-3.63, 2.0, 41.35], [-5.13, 2.0, 40.08], [-2.13, 2.0, 40.08], [-6.63, 2.0, 38.8], [-3.63, 4.0, 38.72], [-6.63, 4.0, 37.6], [-3.62, 2.0, 36.18], [-6.63, 2.0, 35.05], [-3.63, 4.0, 34.99], [-5.13, 4.0, 33.73], [-2.13, 4.0, 33.7], [-6.61, 4.0, 32.42], [-3.59, 2.0, 32.44], [-6.48, 2.0, 31.27], [-9.63, 2.0, 48.92], [-0.63, 1.99, 47.75], [-9.63, 4.0, 47.77], [-11.16, 4.0, 46.48], [-8.11, 3.99, 46.47], [-0.63, 4.0, 45.17], [-9.63, 2.0, 45.14], [-0.62, 2.0, 44.0], [-9.63, 4.0, 42.55], [-0.62, 4.0, 41.43], [-9.63, 2.0, 41.35], [-11.13, 2.0, 40.08], [-8.13, 2.0, 40.08], [-0.62, 2.0, 38.8], [-9.63, 4.0, 38.72], [-0.62, 4.0, 37.6], [-9.63, 2.0, 36.14], [-0.62, 2.0, 35.03], [-9.64, 4.0, 34.94], [-11.14, 4.0, 33.64], [-8.14, 4.0, 33.66], [-0.65, 4.0, 32.36], [-9.64, 2.0, 32.37], [-0.66, 2.0, 31.16]], "largest_force_eV_per_A": 0.069}, "notes_on_the_results": {"warnings": ["In r²SCAN's narrower gaps the two crystals' bands overlap, so charge that passes between them may make the offsets too small.", "Alone, the slab of Ge has rearranged, moving an atom of Ge by 1.3 Å. Its bare levels are that slab's, and the work is measured against it.", "The comparison with measurements was made on an earlier build than this pair's runs, and wasn't repeated on theirs."], "why_null": "Values of bare_ionisation_energy_eV, bare_electron_affinity_eV, work_of_separation_J_per_m2, interface_dipole_eV and other_endings that aren't known to be sound are left out."}, "run_times": ["structure search with the learned potential PET-MAD and D3 (102 atoms): 113 s on 16 vCPUs (AMD EPYC).", "r²SCAN+rVV10 potentials and edges of a bulk crystal in our DFT code, 2 runs (2 to 8 atoms): 3 to 7 s each on 16 vCPUs (AMD EPYC, Intel Xeon).", "HSE06 band edges of a bulk crystal in our DFT code, 2 runs (2 to 8 atoms): 4 to 10 s each on 16 vCPUs (AMD EPYC).", "r²SCAN+rVV10 relaxation of a slab in our DFT code, 3 runs (48 to 102 atoms): 33 to 318 s each on 16 vCPUs (AMD EPYC).", "r²SCAN+rVV10 single point of a slab in our DFT code, 3 runs (48 to 102 atoms): 31 to 93 s each on 16 vCPUs (AMD EPYC, Intel Xeon).", "structure search with the learned potential PET-MAD and D3 (102 atoms): 139 s on 16 vCPUs (Intel Xeon).", "r²SCAN+rVV10 single point of a slab in our DFT code, 2 runs (102 atoms): 202 to 219 s each on 16 vCPUs (Intel Xeon).", "r²SCAN+rVV10 single point of a slab in our DFT code, 4 runs (48 to 54 atoms): 64 to 85 s each on 8 vCPUs (AMD EPYC, Intel Xeon).", "potentials and band edges of a bulk crystal in our DFT code, in r²SCAN+rVV10, 2 runs (2 to 8 atoms): 7 s each on 16 vCPUs (AMD EPYC).", "r²SCAN+rVV10 relaxation of a slab in our DFT code, 2 runs (54 to 102 atoms): 121 to 157 s each on 16 vCPUs (AMD EPYC, Intel Xeon).", "r²SCAN+rVV10 relaxation of a slab in our DFT code (48 atoms): 62 s on 8 vCPUs (AMD EPYC).", "HSE06 band edges of Ge, at listed points and over the zone, in our DFT code (2 atoms): 8 s on 16 vCPUs (AMD EPYC).", "HSE06 band edges of BaZnOS, at listed points and over the zone, in our DFT code (8 atoms): 20 s on 16 vCPUs (AMD EPYC)."]}